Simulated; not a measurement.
{"series": "On fluorinated monoclinic HfO₂(-111), with 18.3 F per nm², one Hf atom takes one CO after another", "what_changes": "their number", "about": "These values are gathered from the members' own records, and the series may have further members that aren't given here. A pair of members is compared in the methods that have both. The methods disagree on it if two put it in opposite orders, each by more than any stated margin, and it's otherwise too close to tell if one is within that margin. Signs are counted likewise. A percentage is null where the mean size is within the margin. Agreement between methods doesn't show that they're right.", "quantities": [{"quantity": "the energy to take up the last ligand, in eV", "methods_and_checks": ["A model of a step in thermal atomic layer etching. Materials and reagents are varied systematically, so this pair needn't be a known or workable etch. Each value is the energy of its equation's right side less the left, so a large positive one is a very unfavourable step. What isn't in square brackets is a gas. Each gas is the one written molecule, though some would condense or form dimers, as those of Al and Ga do strongly. Plane-wave PAW DFT, with no zero-point terms. Learned potentials proposed the structures, r²SCAN+rVV10 converged them, and any other method is a single point on those. RPBE has no dispersion term, so can put a state that dispersion binds, as it does a large adsorbed molecule, far too high. This sort of step hasn't been checked against measurements on surfaces. With two or more ligands on the atom, one search alone can miss a far lower form. "], "members": [{"member": "1", "note": "[surface] + CO → [Hf with 1 CO]. It starts from a rebuilt surface, 1.19 eV below the prepared one in r²SCAN+rVV10, in which the Hf atom has already come out onto the surface, 6.3 Å from its site, and has 6 F as neighbours. An O and an F have also traded sites 8 Å from that atom, which gives 0.2 eV of that gain. With 1 CO, 1 of the surface's own O has changed site. That state's energy includes this, on which the methods can differ much. By a learned potential, the surface with 1 CO on its Hf atom is metastable by about 0.2 eV. The whole face can rebuild to a lower form. Its own record lists a doubt.", "r²SCAN+rVV10": -0.43, "HSE06-D3(BJ)": -0.28, "rev-vdW-DF2": -0.16, "RPBE": 0.73, "ωB97M-V": -0.34}, {"member": "2", "note": "[Hf with 1 CO] + CO → [Hf with 2 CO]. It starts from a rebuilt surface, 1.19 eV below the prepared one in r²SCAN+rVV10, in which the Hf atom has already come out onto the surface, 6.3 Å from its site, and has 6 F as neighbours. An O and an F have also traded sites 8 Å from that atom, which gives 0.2 eV of that gain. With 1 CO, 1 of the surface's own O has changed site. That state's energy includes this, on which the methods can differ much. With 2 CO, 1 of the surface's own O has changed site. That state's energy includes this, on which the methods can differ much. By a learned potential, the surface with 1 CO on its Hf atom is metastable by about 0.2 eV. The whole face can rebuild to a lower form. Its own record lists a doubt.", "r²SCAN+rVV10": -0.39, "HSE06-D3(BJ)": -0.34, "rev-vdW-DF2": -0.3, "RPBE": -0.01, "ωB97M-V": -0.33}], "agreement": {"margin": 0.03, "all methods but RPBE": {"on_each_member's_sign": {"agree": 2, "disagree": 0}, "on_each_pair's_order": {"agree": 0, "disagree": 1}}, "all methods": {"on_each_member's_sign": {"agree": 0, "disagree": 1, "too_close_to_tell": 1}, "on_each_pair's_order": {"agree": 0, "disagree": 1}}, "HSE06-D3(BJ) against r²SCAN+rVV10": {"on_each_member's_sign": {"agree": 2, "disagree": 0}, "on_each_pair's_order": {"agree": 0, "disagree": 1}, "mean_difference": 0.1, "mean_absolute_difference_as_percent_of_the_mean_size": 24.4, "mean_absolute_difference_in_changes_between_members_as_percent_of_their_mean_size": 250.0}, "rev-vdW-DF2 against r²SCAN+rVV10": {"on_each_member's_sign": {"agree": 2, "disagree": 0}, "on_each_pair's_order": {"agree": 0, "disagree": 1}, "mean_difference": 0.18, "mean_absolute_difference_as_percent_of_the_mean_size": 43.9, "mean_absolute_difference_in_changes_between_members_as_percent_of_their_mean_size": 450.0}, "ωB97M-V against r²SCAN+rVV10": {"on_each_member's_sign": {"agree": 2, "disagree": 0}, "on_each_pair's_order": {"agree": 0, "disagree": 0, "too_close_to_tell": 1}, "mean_difference": 0.075, "mean_absolute_difference_as_percent_of_the_mean_size": 18.3, "mean_absolute_difference_in_changes_between_members_as_percent_of_their_mean_size": 75.0}, "RPBE against r²SCAN+rVV10": {"on_each_member's_sign": {"agree": 0, "disagree": 1, "too_close_to_tell": 1}, "on_each_pair's_order": {"agree": 0, "disagree": 1}, "mean_difference": 0.77, "mean_absolute_difference_as_percent_of_the_mean_size": 187.8, "mean_absolute_difference_in_changes_between_members_as_percent_of_their_mean_size": 1950.0}}}, {"quantity": "the energy for the atom to leave with its ligands, in eV", "methods_and_checks": ["A model of a step in thermal atomic layer etching. Materials and reagents are varied systematically, so this pair needn't be a known or workable etch. Each value is the energy of its equation's right side less the left, so a large positive one is a very unfavourable step. What isn't in square brackets is a gas. Each gas is the one written molecule, though some would condense or form dimers, as those of Al and Ga do strongly. Plane-wave PAW DFT, with no zero-point terms. Learned potentials proposed the structures, r²SCAN+rVV10 converged them, and any other method is a single point on those. RPBE has no dispersion term, so can put a state that dispersion binds, as it does a large adsorbed molecule, far too high. This sort of step hasn't been checked against measurements on surfaces. With two or more ligands on the atom, one search alone can miss a far lower form. "], "members": [{"member": "1", "note": "[Hf with 1 CO] → [vacancy] + HfF₄(CO). It starts from a rebuilt surface, 1.19 eV below the prepared one in r²SCAN+rVV10, in which the Hf atom has already come out onto the surface, 6.3 Å from its site, and has 6 F as neighbours. An O and an F have also traded sites 8 Å from that atom, which gives 0.2 eV of that gain. With 1 CO, 1 of the surface's own O has changed site. That state's energy includes this, on which the methods can differ much. By a learned potential, the surface with 1 CO on its Hf atom is metastable by about 0.2 eV. The whole face can rebuild to a lower form. Its own record lists a doubt.", "r²SCAN+rVV10": 2.84, "HSE06-D3(BJ)": 2.56, "rev-vdW-DF2": 2.07, "RPBE": 0.18, "ωB97M-V": 2.89}, {"member": "2", "note": "[Hf with 2 CO] → [vacancy] + HfF₄(CO)₂. It starts from a rebuilt surface, 1.19 eV below the prepared one in r²SCAN+rVV10, in which the Hf atom has already come out onto the surface, 6.3 Å from its site, and has 6 F as neighbours. An O and an F have also traded sites 8 Å from that atom, which gives 0.2 eV of that gain. With 2 CO, 1 of the surface's own O has changed site. That state's energy includes this, on which the methods can differ much. The whole face can rebuild to a lower form. Its own record lists a doubt.", "r²SCAN+rVV10": 2.94, "HSE06-D3(BJ)": 2.66, "rev-vdW-DF2": 2.15, "RPBE": 0.16, "ωB97M-V": 2.97}], "agreement": {"margin": 0.03, "all methods but RPBE": {"on_each_member's_sign": {"agree": 2, "disagree": 0}, "on_each_pair's_order": {"agree": 1, "disagree": 0}}, "all methods": {"on_each_member's_sign": {"agree": 2, "disagree": 0}, "on_each_pair's_order": {"agree": 0, "disagree": 0, "too_close_to_tell": 1}}, "HSE06-D3(BJ) against r²SCAN+rVV10": {"on_each_member's_sign": {"agree": 2, "disagree": 0}, "on_each_pair's_order": {"agree": 1, "disagree": 0}, "mean_difference": -0.28, "mean_absolute_difference_as_percent_of_the_mean_size": 9.7, "mean_absolute_difference_in_changes_between_members_as_percent_of_their_mean_size": 0.0}, "rev-vdW-DF2 against r²SCAN+rVV10": {"on_each_member's_sign": {"agree": 2, "disagree": 0}, "on_each_pair's_order": {"agree": 1, "disagree": 0}, "mean_difference": -0.78, "mean_absolute_difference_as_percent_of_the_mean_size": 27.0, "mean_absolute_difference_in_changes_between_members_as_percent_of_their_mean_size": 20.0}, "ωB97M-V against r²SCAN+rVV10": {"on_each_member's_sign": {"agree": 2, "disagree": 0}, "on_each_pair's_order": {"agree": 1, "disagree": 0}, "mean_difference": 0.04, "mean_absolute_difference_as_percent_of_the_mean_size": 1.4, "mean_absolute_difference_in_changes_between_members_as_percent_of_their_mean_size": 20.0}, "RPBE against r²SCAN+rVV10": {"on_each_member's_sign": {"agree": 2, "disagree": 0}, "on_each_pair's_order": {"agree": 0, "disagree": 0, "too_close_to_tell": 1}, "mean_difference": -2.72, "mean_absolute_difference_as_percent_of_the_mean_size": 94.1, "mean_absolute_difference_in_changes_between_members_as_percent_of_their_mean_size": 120.0}}}, {"quantity": "the energy of the whole removal from this site, in eV", "methods_and_checks": ["A model of a step in thermal atomic layer etching. Materials and reagents are varied systematically, so this pair needn't be a known or workable etch. Each value is the energy of its equation's right side less the left, so a large positive one is a very unfavourable step. What isn't in square brackets is a gas. Each gas is the one written molecule, though some would condense or form dimers, as those of Al and Ga do strongly. Plane-wave PAW DFT, with no zero-point terms. Learned potentials proposed the structures, r²SCAN+rVV10 converged them, and any other method is a single point on those. RPBE has no dispersion term, so can put a state that dispersion binds, as it does a large adsorbed molecule, far too high. This sort of step hasn't been checked against measurements on surfaces. With two or more ligands on the atom, one search alone can miss a far lower form. "], "members": [{"member": "1", "note": "[surface] + CO → [vacancy] + HfF₄(CO). It starts from a rebuilt surface, 1.19 eV below the prepared one in r²SCAN+rVV10, in which the Hf atom has already come out onto the surface, 6.3 Å from its site, and has 6 F as neighbours. An O and an F have also traded sites 8 Å from that atom, which gives 0.2 eV of that gain. The whole face can rebuild to a lower form. Its own record lists a doubt.", "r²SCAN+rVV10": 2.41, "HSE06-D3(BJ)": 2.28, "rev-vdW-DF2": 1.9, "RPBE": 0.91, "ωB97M-V": 2.55}, {"member": "2", "note": "[surface] + 2 CO → [vacancy] + HfF₄(CO)₂. It starts from a rebuilt surface, 1.19 eV below the prepared one in r²SCAN+rVV10, in which the Hf atom has already come out onto the surface, 6.3 Å from its site, and has 6 F as neighbours. An O and an F have also traded sites 8 Å from that atom, which gives 0.2 eV of that gain. The whole face can rebuild to a lower form. Its own record lists a doubt.", "r²SCAN+rVV10": 2.12, "HSE06-D3(BJ)": 2.04, "rev-vdW-DF2": 1.69, "RPBE": 0.87, "ωB97M-V": 2.3}], "agreement": {"margin": 0.03, "all methods but RPBE": {"on_each_member's_sign": {"agree": 2, "disagree": 0}, "on_each_pair's_order": {"agree": 1, "disagree": 0}}, "all methods": {"on_each_member's_sign": {"agree": 2, "disagree": 0}, "on_each_pair's_order": {"agree": 1, "disagree": 0}}, "HSE06-D3(BJ) against r²SCAN+rVV10": {"on_each_member's_sign": {"agree": 2, "disagree": 0}, "on_each_pair's_order": {"agree": 1, "disagree": 0}, "mean_difference": -0.105, "mean_absolute_difference_as_percent_of_the_mean_size": 4.6, "mean_absolute_difference_in_changes_between_members_as_percent_of_their_mean_size": 17.2}, "rev-vdW-DF2 against r²SCAN+rVV10": {"on_each_member's_sign": {"agree": 2, "disagree": 0}, "on_each_pair's_order": {"agree": 1, "disagree": 0}, "mean_difference": -0.47, "mean_absolute_difference_as_percent_of_the_mean_size": 20.8, "mean_absolute_difference_in_changes_between_members_as_percent_of_their_mean_size": 27.6}, "ωB97M-V against r²SCAN+rVV10": {"on_each_member's_sign": {"agree": 2, "disagree": 0}, "on_each_pair's_order": {"agree": 1, "disagree": 0}, "mean_difference": 0.16, "mean_absolute_difference_as_percent_of_the_mean_size": 7.1, "mean_absolute_difference_in_changes_between_members_as_percent_of_their_mean_size": 13.8}, "RPBE against r²SCAN+rVV10": {"on_each_member's_sign": {"agree": 2, "disagree": 0}, "on_each_pair's_order": {"agree": 1, "disagree": 0}, "mean_difference": -1.38, "mean_absolute_difference_as_percent_of_the_mean_size": 60.7, "mean_absolute_difference_in_changes_between_members_as_percent_of_their_mean_size": 86.2}}}]}